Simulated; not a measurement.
{"material": "Pm-3m ZrRh₃(111) on P6₃mc BeO(0001)A", "family": "metals on semiconductors and insulators", "design": {"substrate": "BeO", "film": "ZrRh3", "fit": 1}, "method": "One abrupt interface between two stoichiometric slabs in vacuum, at 0 K, with the film strained to the substrate. Indices are on the axes of each space group's standard setting. Each crystal was relaxed beforehand in r²SCAN+rVV10 in VASP. The learned potential PET-MAD ranked its faces and endings, and with D3 chose the arrangement, and but for magnetic metals and some other magnets set the film's thinning and inner displacements and each slab's far face, which DFT holds as they are. r²SCAN+rVV10 in our DFT code (PAW, 480 eV, dipole correction) relaxed up to 6 Å on each side of the interface, and the same atoms of each slab alone, for up to three pairs of endings. The values are those of the pair with the highest work of separation less the cost of its two cuts, which is the potential's less what the bare slabs gain in DFT. Band edges are those of the unstrained bulk crystals in HSE06, plus any spin–orbit shift from r²SCAN in VASP, lined up by the atoms' potentials in each slab's middle, and followed to the interface along any field there.", "check_against_measurements": {"summary": "The barriers were compared with published measurements on 249 pairs, whatever face was measured and with a pair's two barriers related by its measured gap, and were 0.45 eV off for electrons and 0.53 for holes (root mean square), with the largest misses on wide gaps. Their differences between two substrates under one metal beat predicting none, though for electrons only narrowly without the gaps of over 5 eV, but those between two metals on one substrate didn't: they were 0.44 eV off against 0.38, though 70% of those measured at 0.2 eV or more had the right sign. The works were compared with those of 62 pairs, mostly from liquid drops on ceramics or glass and then raised by 28% (the median by which the solid metals' calculated surface energies exceed their liquids' measured surface tensions), and were 0.76 J/m² too high on average, most of all on nitrides, SiC and diamond, and their differences were worse than predicting none (1.04 against 0.54 J/m²). The dipole is unchecked. Where two metals' barriers were calculated to differ by 0.65 eV or more, the measured difference was typically a third of that, so a ranking of metals is the calculation's, and may not hold in real contacts. The 25 electron barriers that were calculated at 0.6 eV or less, with 1.5 eV or more for holes, were 0.5 eV too low on average. About a fifth of the library was added after this comparison: most of its magnets, ordered alloys and semimetals, every crystal of over 24 atoms, and those with Pr, Nd or a noble gas. Eleven electron barriers with those metals, seven of them Cr's, were then 0.77 eV off, or 0.43 without Cr on BN, which was 2.2 eV too low. Three more were stopped unfinished.", "properties": {"electron barrier": {"bar": "missed, with an error in a change of substrate of 0.63 eV, against a bar of 0.40 and 1.31 for predicting no change", "least_change_taken_as_resolved": "0.65 eV"}, "hole barrier": {"bar": "missed, with an error in a change of substrate of 0.80 eV, against a bar of 0.40 and 1.71 for predicting no change", "least_change_taken_as_resolved": "0.8 eV"}}, "failed": {"a barrier's change between two metals on one substrate": "an error of 0.44 eV, against a bar of 0.40 and 0.38 for predicting no change", "work of separation": "an error in a change of 1.04 J/m², against a bar of 0.45 and 0.54 for predicting no change"}}, "known_limit": "Against measurements of liquid metals on crystals with a gap, this method's works of separation did worse than predicting no change. They are those of ideal, clean faces, and can be many times the measured ones, above all on diamond, SiC and nitrides.", "warnings": ["Nothing tests how far the two crystals would react in time, or whether this interface could be grown. Other faces, endings or oxygen contents can give very different values."], "caution": "Some of these results are doubtful; see the notes after them.", "substrate": {"formula": "BeO", "space_group": "P6_3mc", "lattice_lengths_A": [2.689, 2.689, 4.366], "face": "(0001)A", "cells_in_the_ending": 4, "outer_planes_before_relaxing": "Be₃, O₄ at 0.5 Å, Be₄ at 2.2 Å, O₄ at 2.7 Å", "on_the_relaxed_bare_face": "each element's outermost atom lies at a depth of 0.0 Å for Be and 0.2 Å for O", "hse06_gap_eV": 9.59, "r2scan_rvv10_gap_without_spin_orbit_coupling_eV": 8.51, "spin_orbit_coupling_included": false, "bare_ionisation_energy_eV": 7.41, "bare_electron_affinity_eV": -2.18}, "film": {"formula": "ZrRh3", "space_group": "Pm-3m", "lattice_lengths_A": [3.922, 3.922, 3.922], "face": "(111)", "cells_in_the_ending": 1, "outer_planes_before_relaxing": "ZrRh₃, ZrRh₃ at 2.3 Å", "on_the_relaxed_bare_face": "each element's outermost atom lies at a depth of 0.0 Å for Rh and 0.0 Å for Zr", "note": "The lattice lengths are the unstrained crystal's, and the bare levels the strained film's.", "bare_work_function_eV": 4.61}, "fit": "1 cell of ZrRh₃(111) on 4 of BeO(0001)A, with [01-1] along [11-20], in 25.0 Å² and 96 atoms; the film is strained by −3.0% and −3.0% in the plane and +1.9% along its normal", "values": {"electron_barrier_eV": 5.45, "hole_barrier_eV": 4.15, "work_of_separation_J_per_m2": 2.17, "shortest_distance_across_A": 2.28, "interface_dipole_eV": 1.34}, "standard_errors": {"electron_barrier_eV": 0.22, "hole_barrier_eV": 0.22, "interface_dipole_eV": 0.22}, "definitions": {"electron_barrier_eV": "The substrate's conduction edge less the Fermi level.", "hole_barrier_eV": "The Fermi level less the substrate's valence edge.", "work_of_separation_J_per_m2": "The energy to part the interface into two relaxed slabs, with the film still strained.", "shortest_distance_across_A": "The shortest distance between an atom of the substrate and one of the film.", "interface_dipole_eV": "How far joining raises the film's levels against the substrate's, from where a common vacuum level puts them.", "standard_errors": "Rough allowances for tied endings, a field in a slab, charge in r²SCAN's bands or a semimetal's gap on the k-mesh. They aren't statistical, and leave out the method's own error."}, "search": ["the learned potential PET-MAD, with D3's dispersion, relaxed 32 placings of 2 pairs of endings, and has a work of separation of 2.46 J/m² for this one", "BeO(0001)A is made neutral by a partly filled outer plane, and ends, before relaxing and in 4 cells of its face, in Be₃, O₄ at 0.5 Å, Be₄ at 2.2 Å, O₄ at 2.7 Å", "ZrRh₃ ends, before relaxing and in one cell of its face, in ZrRh₃, ZrRh₃ at 2.3 Å"], "other_endings": ["in the same DFT with BeO ending in O, Be₄ at 1.7 Å, O₄ at 2.2 Å, which ranks 0.54 J/m² behind: electron barrier 4.76 eV, hole barrier 4.84 eV, dipole −0.41 eV and work of separation 2.09 J/m², with a bare ionisation energy of 9.86 eV for BeO and Rh–O nearest across (its joined cell's furthest atom, of Rh, moved 0.24 Å; less sure, for a field in a slab, states deep in a bare slab's gap and a rearranged bare slab)"], "bonding": "shortest distance across 2.28 Å (Zr–O, the film's atom first); contacts within 1.17 times their covalent radii and 0.7 Å of both atoms' shortest: Zr–O 12.0 per nm² at 2.28–2.31 Å, Rh–Be 12.0 per nm² at 2.37–2.39 Å, Zr–Be 20.0 per nm² at 2.95–2.98 Å", "structure": {"cell_A": [[5.377, 0.0, 0.0], [-2.689, 4.657, 0.0], [0.0, 0.0, 46.08]], "symbols": "Be O O O O Be Be Be Be O O O O Be Be Be Be O O O O Be Be Be Be O O O O Be Be Be Be O O O O Be Be Be Be O O O O Be Be Be Be O O O O Be Be Be Be O O O O Be Be Be Be O O O O Be Be Be Zr Rh Rh Rh Zr Rh Rh Rh Zr Rh Rh Rh Zr Rh Rh Rh Zr Rh Rh Rh Zr Rh Rh Rh", "substrate_atoms": 72, "positions_from_the_learned_potential_A": [[-1.34, 2.33, 6.93], [4.03, 0.87, 7.49], [2.77, 3.06, 7.49], [1.34, 0.78, 7.65], [-0.08, 3.06, 7.49], [1.34, 3.88, 7.88], [2.6, 1.5, 8.14], [-1.34, 3.99, 8.14], [0.09, 1.5, 8.15], [1.34, 3.88, 9.63], [2.69, 1.55, 9.76], [-1.35, 3.88, 9.76], [-0.0, 1.55, 9.76], [4.03, 0.77, 10.25], [2.68, 3.11, 10.25], [1.34, 0.78, 10.29], [0.01, 3.11, 10.25], [4.03, 0.78, 11.91], [2.69, 3.1, 11.91], [1.34, 0.78, 11.91], [-0.0, 3.1, 11.91], [1.34, 3.88, 12.44], [2.69, 1.55, 12.44], [-1.34, 3.88, 12.44], [-0.0, 1.55, 12.44], [1.34, 3.88, 14.09], [2.69, 1.55, 14.09], [-1.34, 3.88, 14.09], [-0.0, 1.55, 14.09], [4.03, 0.78, 14.62], [2.69, 3.1, 14.62], [1.34, 0.78, 14.62], [-0.0, 3.1, 14.62], [4.03, 0.78, 16.27], [2.69, 3.1, 16.27], [1.34, 0.78, 16.27], [-0.0, 3.1, 16.27], [1.34, 3.88, 16.8], [2.69, 1.55, 16.8], [-1.34, 3.88, 16.8], [-0.0, 1.55, 16.8], [1.34, 3.88, 18.45], [2.69, 1.55, 18.45], [-1.34, 3.88, 18.45], [-0.0, 1.55, 18.45], [4.03, 0.78, 18.99], [2.69, 3.1, 18.99], [1.34, 0.78, 18.99], [-0.0, 3.1, 18.99], [4.03, 0.78, 20.64], [2.69, 3.1, 20.64], [1.34, 0.78, 20.64], [-0.0, 3.1, 20.64], [1.34, 3.88, 21.17], [2.69, 1.55, 21.17], [-1.34, 3.88, 21.17], [-0.0, 1.55, 21.17], [1.34, 3.88, 22.83], [2.69, 1.55, 22.83], [-1.35, 3.87, 22.83], [-0.0, 1.55, 22.83], [4.03, 0.76, 23.36], [2.67, 3.11, 23.36], [1.35, 0.77, 23.29], [0.02, 3.11, 23.36], [4.03, 0.8, 25.03], [2.7, 3.1, 25.03], [1.35, 0.77, 24.94], [-0.03, 3.08, 25.04], [2.69, 1.56, 25.42], [-1.36, 3.88, 25.42], [0.01, 1.54, 25.42], [3.75, 2.36, 39.14], [1.06, 2.35, 39.15], [5.1, 0.03, 39.15], [2.4, 0.03, 39.15], [1.06, 0.8, 36.89], [3.75, 0.81, 36.89], [-0.28, 3.13, 36.89], [2.41, 3.13, 36.89], [1.06, 3.91, 34.6], [-1.63, 3.91, 34.6], [2.41, 1.58, 34.6], [-0.28, 1.58, 34.6], [3.75, 2.36, 32.26], [1.06, 2.36, 32.33], [5.09, 0.03, 32.32], [2.41, 0.02, 32.33], [1.06, 0.81, 30.12], [3.75, 0.78, 29.99], [-0.26, 3.15, 30.02], [2.39, 3.15, 29.97], [1.29, 3.9, 26.66], [-1.54, 3.97, 27.81], [2.41, 1.55, 27.8], [-0.21, 1.59, 27.83]], "relaxed_positions_A": [[-1.34, 2.33, 6.93], [4.03, 0.87, 7.49], [2.77, 3.06, 7.49], [1.34, 0.78, 7.65], [-0.08, 3.06, 7.49], [1.34, 3.88, 7.88], [2.6, 1.5, 8.14], [-1.34, 3.99, 8.14], [0.09, 1.5, 8.15], [1.34, 3.88, 9.63], [2.69, 1.55, 9.76], [-1.35, 3.88, 9.76], [-0.0, 1.55, 9.76], [4.03, 0.77, 10.25], [2.68, 3.11, 10.25], [1.34, 0.78, 10.29], [0.01, 3.11, 10.25], [4.03, 0.78, 11.91], [2.69, 3.1, 11.91], [1.34, 0.78, 11.91], [0.0, 3.1, 11.91], [1.34, 3.88, 12.44], [2.69, 1.55, 12.44], [-1.34, 3.88, 12.44], [0.0, 1.55, 12.44], [1.34, 3.88, 14.09], [2.69, 1.55, 14.09], [-1.34, 3.88, 14.09], [0.0, 1.55, 14.09], [4.03, 0.78, 14.62], [2.69, 3.1, 14.62], [1.34, 0.78, 14.62], [0.0, 3.1, 14.62], [4.03, 0.78, 16.27], [2.69, 3.1, 16.27], [1.34, 0.78, 16.27], [0.0, 3.1, 16.27], [1.34, 3.88, 16.8], [2.69, 1.55, 16.8], [-1.34, 3.88, 16.8], [0.0, 1.55, 16.8], [1.34, 3.88, 18.45], [2.69, 1.55, 18.45], [-1.34, 3.88, 18.45], [0.0, 1.55, 18.45], [4.03, 0.78, 18.99], [2.69, 3.1, 18.99], [1.34, 0.78, 18.99], [0.0, 3.1, 18.99], [4.03, 0.78, 20.64], [2.69, 3.1, 20.64], [1.34, 0.78, 20.64], [0.0, 3.1, 20.64], [1.34, 3.88, 21.17], [2.69, 1.55, 21.17], [-1.34, 3.88, 21.17], [0.0, 1.55, 21.17], [1.34, 3.88, 22.81], [2.69, 1.56, 22.81], [-1.34, 3.87, 22.81], [-0.01, 1.56, 22.81], [4.03, 0.76, 23.38], [2.67, 3.12, 23.37], [1.34, 0.78, 23.3], [0.01, 3.11, 23.38], [4.03, 0.8, 25.02], [2.7, 3.1, 25.02], [1.35, 0.78, 24.91], [-0.02, 3.09, 25.03], [2.69, 1.56, 25.43], [-1.35, 3.89, 25.43], [0.01, 1.54, 25.44], [3.77, 2.36, 39.16], [1.08, 2.35, 39.17], [5.11, 0.03, 39.17], [2.41, 0.03, 39.17], [1.07, 0.8, 36.91], [3.76, 0.8, 36.91], [-0.27, 3.13, 36.91], [2.42, 3.13, 36.91], [1.08, 3.91, 34.62], [-1.61, 3.91, 34.62], [2.42, 1.58, 34.62], [-0.27, 1.58, 34.62], [3.76, 2.36, 32.28], [1.07, 2.36, 32.34], [5.1, 0.02, 32.33], [2.42, 0.03, 32.34], [1.08, 0.8, 30.13], [3.77, 0.78, 29.99], [-0.24, 3.14, 30.02], [2.4, 3.15, 29.96], [1.32, 3.88, 26.69], [-1.5, 3.93, 27.81], [2.46, 1.53, 27.78], [-0.18, 1.57, 27.83]], "largest_force_eV_per_A": 0.035}, "notes_on_the_results": {"warnings": ["The slab of BeO carries a field, by which its levels are put 1.45 eV higher at the interface than in its middle. The values are less sure for that.", "Alone, the slab of BeO has states deep in its gap, as a face that isn't fully reconstructed does. Its bare levels, the dipole and the work may therefore be far from a real surface's, and so may the line-up where the crystals hardly bond."]}, "run_times": ["structure search with the learned potential PET-MAD and D3 (96 atoms): 269 s on 16 vCPUs (AMD EPYC).", "r²SCAN+rVV10 potentials and edges of a bulk crystal in our DFT code (4 atoms): 3 s on 16 vCPUs (AMD EPYC).", "HSE06 band edges of a bulk crystal in our DFT code (4 atoms): 4 s on 16 vCPUs (AMD EPYC).", "r²SCAN+rVV10 relaxation of a slab in our DFT code (96 atoms): 679 s on 16 vCPUs (Intel Xeon).", "r²SCAN+rVV10 single point of a slab in our DFT code, 5 runs (24 to 96 atoms): 69 to 371 s each on 16 vCPUs (Intel Xeon).", "r²SCAN+rVV10 relaxation of a slab in our DFT code, 4 runs (24 to 96 atoms): 36 to 244 s each on 16 vCPUs (AMD EPYC, Intel Xeon)."]}